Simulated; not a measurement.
{"series": "Thermal ALD from CoH(PF3)4 and SiH2I2", "what_changes": "the film or its face", "about": "These values are gathered from the members' own records, and the series may have further members that aren't given here. A pair of members is compared in the methods that have both. The methods disagree on it if two put it in opposite orders, each by more than any stated margin, and it's otherwise too close to tell if one is within that margin. Signs are counted likewise. A percentage is null where the mean size is within the margin. Agreement between methods doesn't show that they're right.", "quantities": [{"quantity": "the lowest temperature at which the film grows, limited or not, in K", "methods_and_checks": ["Our own mean-field simulations of thermal ALD on one face of the film, every 25 °C from 50 to 650 °C, with rate constants from plane-wave DFT: rev-vdW-DF2's structures and vibrations, and each functional's single points. Doses are 10 Pa of the precursor for 2 s and 100 Pa of each co-reactant for 10 s. optB88-vdW is close kin to rev-vdW-DF2, and RPBE has no dispersion, which can give a molecule a false barrier to landing. The model has only the film's own surface and buries free carbon only where a quantity says so, so it can miss the decomposition that ends a real window. It assumes that by-products never return, so that an uphill cycle can run, that a dose of Si or B limits itself, and that just one layer of a compound film can react in a cycle, and mixes freely. It also assumes that H and a co-reactant's own species don't crowd the precursor's, though in DFT's layers they do. Many windows rest on that, so a note gives rev-vdW-DF2's value with shared crowding where it differs. Each cycle has its own list of steps, whose choice can change a carbon-bearing precursor's growth hundreds of times, and decide whether there is any. A full layer can jam, since a step's products need their whole size in it, which can give a false lack of growth. Growth can be very sensitive to those sizes: making one residue 7% smaller cut one cycle's a hundredfold, and giving fragments that differ only in H their own sizes, in place of one, moved some onsets by over 200 K, in several functionals alike. Growth counts as the film's where it's near its composition, the precursor doesn't go on depositing with its residues, and no one foreign solid stays favoured, with over one atom a nm² of its foreign elements on the face, through all the doses (in unlimited growth, the precursor's) of the last cycle, or of most of the last ones where they swing. One usually is after some dose, so a real film may be impure. Growth doesn't count as self-limited where a longer dose of the precursor, or of a co-reactant with Al or Zn, was found to raise the deposit steeply, to several layers. All four functionals put every checked deposition from a halide, a carbonyl or RuO4 too far uphill, by about half of its enthalpy's mean size, so a lack of growth, or etching, may be false even where they agree. This model missed our pass mark against published processes (70% of each outcome right, and temperatures within 50 K, better than guessing their median and 75% in order). So did an earlier version, whose cases guided its changes. It ran at its own doses, on flat faces, and is fitted to no case, but wasn't built blind to any. Growth counted, self-limited or not, at any temperature that the paper tried, unless one foreign solid stayed favoured. The figures are rev-vdW-DF2's. Its new cases are too few for a pass. Of 6 processes that grew the metal, it grew it in 3, but all of those are just old cases with one more dose. In 6 that grew an oxide or a nitride, it grew no metal, but nothing else either. For 7 precursors, its temperatures of decomposition were a mean 219 K from the published ones (42% of the absolute temperature; +162 K with its sign), or 120 K (23%; +40 K) if their carbon can become graphite, against 85 K for guessing their median. Many of the published ones are only upper bounds, and one is disputed. On the old cases, which are no test of the changes, it grew the metal in 19 of the 24 that did (RPBE in 4, and rev-vdW-DF2 in 2 if every adsorbate crowds every other), and wrongly in 3 of the 11 that didn't. It was off by 78 K (16%; +58 K) in 18 lowest reported temperatures of growth, against 47 K for guessing, and by 267 K (50%; +255 K) in 8 of decomposition, or 126 K (24%; +37 K) with graphite, against 86 K. Temperatures outside 50 to 650 °C count as those ends, and without graphite 9 of the 15 precursors didn't decompose below 650 °C. Most of the processes that grew the metal burn the ligands of Ru, Rh or Ir, and none confirms the model's growth from a chloride, or of a silicide or an aluminide. The model also missed our pass mark on published processes for Co, Cu, Ni, Pt, W and four nitrides, with no silicide or aluminide among them. They were listed beforehand, but the model was then changed after runs on closely related cycles, and a few weren't calculated. In rev-vdW-DF2 it grew the metal in 13 of 15 that did (7 if every adsorbate crowds every other, and 4 in RPBE), though two of those were only a Cu precursor's own decomposition. The count stayed at 13 until more of nitrogen's steps were added, which made it 14, but that came after these results had been seen, so the gain is no test. It grew the metal in just 2 of 12 more that had been set aside as poorer tests. It grew a conducting nitride in 2 of 10 that did, and only from 450 °C. Of 28 that gave an oxide, another nitride or nothing, it wrongly grew the conductor in 11 (4 with that crowding), and nothing in 14. With O₂ or O₃ as the only co-reactant, all 12 processes of Co, Cu, Ni and W really gave oxides, but it gave the metal in 7. It was off by a mean 122 K (23% of the absolute temperature; +89 K with its sign) in 11 lowest reported temperatures of growth, most of all on the nitrides, against 79 K for guessing their median. In 11 temperatures of decomposition, many only bounds and none on Cu or Ni, it was off by 264 K (51%; +264 K), or 135 K (26%; +84 K) with graphite, against 66 K. Those figures count as 650 °C the 2 that didn't grow below that, and the 7 that didn't decompose (1 with graphite)."], "members": [{"member": "CoSi(100)", "note": "None up to 923 K in rev-vdW-DF2, r²SCAN+rVV10, optB88-vdW and RPBE. Any metal from the precursor by itself grows at this compound face's rates, though it would soon cover the face, so such growth may be false. "}, {"member": "CoSi₂(110)", "note": "None up to 923 K in rev-vdW-DF2, r²SCAN+rVV10 and RPBE. Any metal from the precursor by itself grows at this compound face's rates, though it would soon cover the face, so such growth may be false. ", "optB88-vdW": 823.0}, {"member": "CoSi₂(111)", "note": "None up to 923 K in r²SCAN+rVV10 and RPBE. With shared crowding, none. Any metal from the precursor by itself grows at this compound face's rates, though it would soon cover the face, so such growth may be false. Growth counts as self-limited at 425 to 600 °C in optB88-vdW, though it's unlimited at a lower temperature. Only thresholds tell the two apart, so it may still rise in step with the dose.", "rev-vdW-DF2": 798.0, "optB88-vdW": 573.0}]}, {"quantity": "the lowest temperature at which the precursor by itself goes on depositing its metal, or a carbide, nitride, oxide or phosphide of it, in K", "methods_and_checks": ["Our own mean-field simulations of thermal ALD on one face of the film, every 25 °C from 50 to 650 °C, with rate constants from plane-wave DFT: rev-vdW-DF2's structures and vibrations, and each functional's single points. Doses are 10 Pa of the precursor for 2 s and 100 Pa of each co-reactant for 10 s. optB88-vdW is close kin to rev-vdW-DF2, and RPBE has no dispersion, which can give a molecule a false barrier to landing. The model has only the film's own surface and buries free carbon only where a quantity says so, so it can miss the decomposition that ends a real window. It assumes that by-products never return, so that an uphill cycle can run, that a dose of Si or B limits itself, and that just one layer of a compound film can react in a cycle, and mixes freely. It also assumes that H and a co-reactant's own species don't crowd the precursor's, though in DFT's layers they do. Many windows rest on that, so a note gives rev-vdW-DF2's value with shared crowding where it differs. Each cycle has its own list of steps, whose choice can change a carbon-bearing precursor's growth hundreds of times, and decide whether there is any. A full layer can jam, since a step's products need their whole size in it, which can give a false lack of growth. Growth can be very sensitive to those sizes: making one residue 7% smaller cut one cycle's a hundredfold, and giving fragments that differ only in H their own sizes, in place of one, moved some onsets by over 200 K, in several functionals alike. Growth counts as the film's where it's near its composition, the precursor doesn't go on depositing with its residues, and no one foreign solid stays favoured, with over one atom a nm² of its foreign elements on the face, through all the doses (in unlimited growth, the precursor's) of the last cycle, or of most of the last ones where they swing. One usually is after some dose, so a real film may be impure. Growth doesn't count as self-limited where a longer dose of the precursor, or of a co-reactant with Al or Zn, was found to raise the deposit steeply, to several layers. All four functionals put every checked deposition from a halide, a carbonyl or RuO4 too far uphill, by about half of its enthalpy's mean size, so a lack of growth, or etching, may be false even where they agree. This model missed our pass mark against published processes (70% of each outcome right, and temperatures within 50 K, better than guessing their median and 75% in order). So did an earlier version, whose cases guided its changes. It ran at its own doses, on flat faces, and is fitted to no case, but wasn't built blind to any. Growth counted, self-limited or not, at any temperature that the paper tried, unless one foreign solid stayed favoured. The figures are rev-vdW-DF2's. Its new cases are too few for a pass. Of 6 processes that grew the metal, it grew it in 3, but all of those are just old cases with one more dose. In 6 that grew an oxide or a nitride, it grew no metal, but nothing else either. For 7 precursors, its temperatures of decomposition were a mean 219 K from the published ones (42% of the absolute temperature; +162 K with its sign), or 120 K (23%; +40 K) if their carbon can become graphite, against 85 K for guessing their median. Many of the published ones are only upper bounds, and one is disputed. On the old cases, which are no test of the changes, it grew the metal in 19 of the 24 that did (RPBE in 4, and rev-vdW-DF2 in 2 if every adsorbate crowds every other), and wrongly in 3 of the 11 that didn't. It was off by 78 K (16%; +58 K) in 18 lowest reported temperatures of growth, against 47 K for guessing, and by 267 K (50%; +255 K) in 8 of decomposition, or 126 K (24%; +37 K) with graphite, against 86 K. Temperatures outside 50 to 650 °C count as those ends, and without graphite 9 of the 15 precursors didn't decompose below 650 °C. Most of the processes that grew the metal burn the ligands of Ru, Rh or Ir, and none confirms the model's growth from a chloride, or of a silicide or an aluminide. The model also missed our pass mark on published processes for Co, Cu, Ni, Pt, W and four nitrides, with no silicide or aluminide among them. They were listed beforehand, but the model was then changed after runs on closely related cycles, and a few weren't calculated. In rev-vdW-DF2 it grew the metal in 13 of 15 that did (7 if every adsorbate crowds every other, and 4 in RPBE), though two of those were only a Cu precursor's own decomposition. The count stayed at 13 until more of nitrogen's steps were added, which made it 14, but that came after these results had been seen, so the gain is no test. It grew the metal in just 2 of 12 more that had been set aside as poorer tests. It grew a conducting nitride in 2 of 10 that did, and only from 450 °C. Of 28 that gave an oxide, another nitride or nothing, it wrongly grew the conductor in 11 (4 with that crowding), and nothing in 14. With O₂ or O₃ as the only co-reactant, all 12 processes of Co, Cu, Ni and W really gave oxides, but it gave the metal in 7. It was off by a mean 122 K (23% of the absolute temperature; +89 K with its sign) in 11 lowest reported temperatures of growth, most of all on the nitrides, against 79 K for guessing their median. In 11 temperatures of decomposition, many only bounds and none on Cu or Ni, it was off by 264 K (51%; +264 K), or 135 K (26%; +84 K) with graphite, against 66 K. Those figures count as 650 °C the 2 that didn't grow below that, and the 7 that didn't decompose (1 with graphite)."], "members": [{"member": "CoSi(100)", "note": "None up to 923 K in RPBE. With shared crowding, 873 K. Any metal from the precursor by itself grows at this compound face's rates, though it would soon cover the face, so such growth may be false.", "rev-vdW-DF2": 823.0, "r²SCAN+rVV10": 798.0, "optB88-vdW": 748.0}, {"member": "CoSi₂(110)", "note": "None up to 923 K in rev-vdW-DF2, r²SCAN+rVV10 and RPBE. Any metal from the precursor by itself grows at this compound face's rates, though it would soon cover the face, so such growth may be false. ", "optB88-vdW": 923.0}, {"member": "CoSi₂(111)", "note": "None up to 923 K in r²SCAN+rVV10 and RPBE. With shared crowding, none. Any metal from the precursor by itself grows at this compound face's rates, though it would soon cover the face, so such growth may be false.", "rev-vdW-DF2": 873.0, "optB88-vdW": 598.0}], "agreement": {"margin": 25.0, "all methods": {"on_each_member's_sign": {"agree": 2, "disagree": 0}, "on_each_pair's_order": {"agree": 0, "disagree": 1}}, "rev-vdW-DF2 against optB88-vdW": {"on_each_member's_sign": {"agree": 2, "disagree": 0}, "on_each_pair's_order": {"agree": 0, "disagree": 1}, "mean_difference": 175.0, "mean_absolute_difference_as_percent_of_the_mean_size": 26.0, "mean_absolute_difference_in_changes_between_members_as_percent_of_their_mean_size": 133.3}}}, {"quantity": "the width of the film's window of self-limited growth up to 400 °C, in K (25 for each temperature in it)", "methods_and_checks": ["Our own mean-field simulations of thermal ALD on one face of the film, every 25 °C from 50 to 650 °C, with rate constants from plane-wave DFT: rev-vdW-DF2's structures and vibrations, and each functional's single points. Doses are 10 Pa of the precursor for 2 s and 100 Pa of each co-reactant for 10 s. optB88-vdW is close kin to rev-vdW-DF2, and RPBE has no dispersion, which can give a molecule a false barrier to landing. The model has only the film's own surface and buries free carbon only where a quantity says so, so it can miss the decomposition that ends a real window. It assumes that by-products never return, so that an uphill cycle can run, that a dose of Si or B limits itself, and that just one layer of a compound film can react in a cycle, and mixes freely. It also assumes that H and a co-reactant's own species don't crowd the precursor's, though in DFT's layers they do. Many windows rest on that, so a note gives rev-vdW-DF2's value with shared crowding where it differs. Each cycle has its own list of steps, whose choice can change a carbon-bearing precursor's growth hundreds of times, and decide whether there is any. A full layer can jam, since a step's products need their whole size in it, which can give a false lack of growth. Growth can be very sensitive to those sizes: making one residue 7% smaller cut one cycle's a hundredfold, and giving fragments that differ only in H their own sizes, in place of one, moved some onsets by over 200 K, in several functionals alike. Growth counts as the film's where it's near its composition, the precursor doesn't go on depositing with its residues, and no one foreign solid stays favoured, with over one atom a nm² of its foreign elements on the face, through all the doses (in unlimited growth, the precursor's) of the last cycle, or of most of the last ones where they swing. One usually is after some dose, so a real film may be impure. Growth doesn't count as self-limited where a longer dose of the precursor, or of a co-reactant with Al or Zn, was found to raise the deposit steeply, to several layers. All four functionals put every checked deposition from a halide, a carbonyl or RuO4 too far uphill, by about half of its enthalpy's mean size, so a lack of growth, or etching, may be false even where they agree. This model missed our pass mark against published processes (70% of each outcome right, and temperatures within 50 K, better than guessing their median and 75% in order). So did an earlier version, whose cases guided its changes. It ran at its own doses, on flat faces, and is fitted to no case, but wasn't built blind to any. Growth counted, self-limited or not, at any temperature that the paper tried, unless one foreign solid stayed favoured. The figures are rev-vdW-DF2's. Its new cases are too few for a pass. Of 6 processes that grew the metal, it grew it in 3, but all of those are just old cases with one more dose. In 6 that grew an oxide or a nitride, it grew no metal, but nothing else either. For 7 precursors, its temperatures of decomposition were a mean 219 K from the published ones (42% of the absolute temperature; +162 K with its sign), or 120 K (23%; +40 K) if their carbon can become graphite, against 85 K for guessing their median. Many of the published ones are only upper bounds, and one is disputed. On the old cases, which are no test of the changes, it grew the metal in 19 of the 24 that did (RPBE in 4, and rev-vdW-DF2 in 2 if every adsorbate crowds every other), and wrongly in 3 of the 11 that didn't. It was off by 78 K (16%; +58 K) in 18 lowest reported temperatures of growth, against 47 K for guessing, and by 267 K (50%; +255 K) in 8 of decomposition, or 126 K (24%; +37 K) with graphite, against 86 K. Temperatures outside 50 to 650 °C count as those ends, and without graphite 9 of the 15 precursors didn't decompose below 650 °C. Most of the processes that grew the metal burn the ligands of Ru, Rh or Ir, and none confirms the model's growth from a chloride, or of a silicide or an aluminide. The model also missed our pass mark on published processes for Co, Cu, Ni, Pt, W and four nitrides, with no silicide or aluminide among them. They were listed beforehand, but the model was then changed after runs on closely related cycles, and a few weren't calculated. In rev-vdW-DF2 it grew the metal in 13 of 15 that did (7 if every adsorbate crowds every other, and 4 in RPBE), though two of those were only a Cu precursor's own decomposition. The count stayed at 13 until more of nitrogen's steps were added, which made it 14, but that came after these results had been seen, so the gain is no test. It grew the metal in just 2 of 12 more that had been set aside as poorer tests. It grew a conducting nitride in 2 of 10 that did, and only from 450 °C. Of 28 that gave an oxide, another nitride or nothing, it wrongly grew the conductor in 11 (4 with that crowding), and nothing in 14. With O₂ or O₃ as the only co-reactant, all 12 processes of Co, Cu, Ni and W really gave oxides, but it gave the metal in 7. It was off by a mean 122 K (23% of the absolute temperature; +89 K with its sign) in 11 lowest reported temperatures of growth, most of all on the nitrides, against 79 K for guessing their median. In 11 temperatures of decomposition, many only bounds and none on Cu or Ni, it was off by 264 K (51%; +264 K), or 135 K (26%; +84 K) with graphite, against 66 K. Those figures count as 650 °C the 2 that didn't grow below that, and the 7 that didn't decompose (1 with graphite)."], "members": [{"member": "CoSi(100)", "note": "Any metal from the precursor by itself grows at this compound face's rates, though it would soon cover the face, so such growth may be false. ", "rev-vdW-DF2": 0.0, "r²SCAN+rVV10": 0.0, "optB88-vdW": 0.0, "RPBE": 0.0}, {"member": "CoSi₂(110)", "note": "Any metal from the precursor by itself grows at this compound face's rates, though it would soon cover the face, so such growth may be false. ", "rev-vdW-DF2": 0.0, "r²SCAN+rVV10": 0.0, "optB88-vdW": 0.0, "RPBE": 0.0}, {"member": "CoSi₂(111)", "note": "Any metal from the precursor by itself grows at this compound face's rates, though it would soon cover the face, so such growth may be false. Growth counts as self-limited at 425 to 600 °C in optB88-vdW, though it's unlimited at a lower temperature. Only thresholds tell the two apart, so it may still rise in step with the dose.", "rev-vdW-DF2": 0.0, "r²SCAN+rVV10": 0.0, "optB88-vdW": 0.0, "RPBE": 0.0}], "agreement": {"margin": 25.0, "all methods but RPBE": {"on_each_member's_sign": {"agree": 0, "disagree": 0, "too_close_to_tell": 3}, "on_each_pair's_order": {"agree": 0, "disagree": 0, "too_close_to_tell": 3}}, "all methods": {"on_each_member's_sign": {"agree": 0, "disagree": 0, "too_close_to_tell": 3}, "on_each_pair's_order": {"agree": 0, "disagree": 0, "too_close_to_tell": 3}}, "r²SCAN+rVV10 against rev-vdW-DF2": {"on_each_member's_sign": {"agree": 0, "disagree": 0, "too_close_to_tell": 3}, "on_each_pair's_order": {"agree": 0, "disagree": 0, "too_close_to_tell": 3}, "mean_difference": 0.0, "mean_absolute_difference_as_percent_of_the_mean_size": null, "mean_absolute_difference_in_changes_between_members_as_percent_of_their_mean_size": null}, "optB88-vdW against rev-vdW-DF2": {"on_each_member's_sign": {"agree": 0, "disagree": 0, "too_close_to_tell": 3}, "on_each_pair's_order": {"agree": 0, "disagree": 0, "too_close_to_tell": 3}, "mean_difference": 0.0, "mean_absolute_difference_as_percent_of_the_mean_size": null, "mean_absolute_difference_in_changes_between_members_as_percent_of_their_mean_size": null}, "RPBE against rev-vdW-DF2": {"on_each_member's_sign": {"agree": 0, "disagree": 0, "too_close_to_tell": 3}, "on_each_pair's_order": {"agree": 0, "disagree": 0, "too_close_to_tell": 3}, "mean_difference": 0.0, "mean_absolute_difference_as_percent_of_the_mean_size": null, "mean_absolute_difference_in_changes_between_members_as_percent_of_their_mean_size": null}}}]}